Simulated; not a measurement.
{"formula": "Sc6Ru5Al7", "space_group": "P6_3/mcm", "property": "orbital make-up of the electronic states", "method": {"name": "r²SCAN, with Löwdin's projections of the states", "program": "our DFT code", "known_error": "In our tests on 61 crystals, our DFT code and VASP agreed within 0.05 eV on a centre and 1 point on a share nine times in ten, but another choice of orbitals often changes a share by 10 to 60% of itself, and typically moves a centre by 0.1 eV, or by 0.3 for an early metal's d and 0.7 for a metal's p."}, "notes": ["Our DFT code projects the states on free atoms' orbitals, made orthogonal by Löwdin's method, and our own script averages over energy, so counts and shares are approximate."], "caution": "The crystal's structure or ground state is in some doubt; see the notes after the results.", "values": {"filled_shells": null, "shares_at_the_fermi_level_percent": null}, "structure": {"cell": {"a": 9.212, "c": 8.201}, "sites": [["Sc", "12k", 0.3242, 0, 0.0523], ["Ru", "4d", "1/3", "2/3", 0], ["Ru", "6g", 0.8265, 0, 0.25], ["Al", "2b", 0, 0, 0], ["Al", "12j", 0.1727, 0.6814, 0.25]], "relaxed_in": "r²SCAN", "starting_structure": "a guess, made by putting other elements into another crystal's structure, and relaxing or resizing it with learned potentials"}, "ground_state": {"method": "r²SCAN", "program": "our DFT code", "energy_above_hull_meV_per_atom": 0, "magnetic_order": "ferromagnetic", "kind_of_order_is_decided_in_this_method": false}, "notes_on_the_results": {"notes": ["A run for this analysis departs from the ground state's: a moment differs by 0.27 μB. So one of the two isn't converged, or they are in different states. For that reason its figures, which follow, don't count as the crystal's values. Filled states per atom, of the shells that this analysis covers, with their centre, and in brackets their mean energies around the 10% and the 90% mark: Sc 3d, 1.8 electrons at −1.73 eV (−4.53 to −0.24); Ru 4d, 7.6 electrons at −2.19 eV (−4.01 to −0.83); Al 3p, 2.3 electrons at −2.93 eV (−6.05 to −0.45). Energies are from the Fermi level, and states are counted down to −12 eV, or −17 for Sc 3d and Al 3p. A shell may have gaps between its marks, and a little weight in a distant band can pull either one far out. The d shell of Sc is wide enough to take in part of its neighbours' states, so its count can be too high.", "A run for this analysis departs from the ground state's: a moment differs by 0.27 μB. So one of the two isn't converged, or they are in different states. For that reason its figures, which follow, don't count as the crystal's values. States at the Fermi level, per eV and per atom of each element: Sc 3d 0.733, Ru 4d 0.736 and Al 3p 0.543. So the states there are 33% Sc 3d, 27% Ru 4d, 28% Al 3p and 11% in other orbitals. The d shell of Sc is wide enough to take in part of its neighbours' states, so its share can be too high. All the states, of both spins, per eV and atom: 0.744 at the Fermi level. Below it they average 0.753 over 0.3 eV and 0.770 over 1.5 eV, and above it 0.741 and 0.621. Within 1.5 eV of the Fermi level, and averaged over about 0.1 eV, that density is highest (1.33) at the lower end of that range. It is lowest (0.43) at +0.60 eV.", "The remaining notes are on the crystal's structure and ground state.", "The magnetic order is undecided, since the lowest states are too close to rank with confidence. DFT often gives a metal weak moments that the real one lacks, so this one's may not be real."]}, "run_times": {"this_property": ["Our DFT code, r²SCAN single point with density of states, 3 runs (36 atoms, 648-point k-mesh for the density of states, spin-polarised): from 4.2 min to 7.1 min (both of those: 7×7×7 k-mesh) on 16 vCPUs, summing to 16 min."]}}